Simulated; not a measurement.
{"material": "P-3m1 Ta₂C(01-11) on F-43m GaP(110)", "family": "metals on semiconductors and insulators", "design": {"substrate": "GaP", "film": "Ta2C", "fit": 1}, "method": "One abrupt interface between two stoichiometric slabs in vacuum, at 0 K, with the film strained to the substrate. Indices are on the axes of each space group's standard setting. Each crystal was relaxed beforehand in r²SCAN+rVV10 in VASP. The learned potential PET-MAD ranked its faces and endings, and with D3 chose the arrangement, and but for magnetic metals and some other magnets set the film's thinning and inner displacements and each slab's far face, which DFT holds as they are. r²SCAN+rVV10 in our DFT code (PAW, 480 eV, dipole correction) relaxed up to 6 Å on each side of the interface, and the same atoms of each slab alone, for up to three pairs of endings. The values are those of the pair with the highest work of separation less the cost of its two cuts, which is the potential's less what the bare slabs gain in DFT. Band edges are those of the unstrained bulk crystals in HSE06, plus any spin–orbit shift from r²SCAN in VASP, lined up by the atoms' potentials in each slab's middle, and followed to the interface along any field there.", "check_against_measurements": {"summary": "The barriers were compared with published measurements on 249 pairs, whatever face was measured and with a pair's two barriers related by its measured gap, and were 0.45 eV off for electrons and 0.53 for holes (root mean square), with the largest misses on wide gaps. Their differences between two substrates under one metal beat predicting none, though for electrons only narrowly without the gaps of over 5 eV, but those between two metals on one substrate didn't: they were 0.44 eV off against 0.38, though 70% of those measured at 0.2 eV or more had the right sign. The works were compared with those of 62 pairs, mostly from liquid drops on ceramics or glass and then raised by 28% (the median by which the solid metals' calculated surface energies exceed their liquids' measured surface tensions), and were 0.76 J/m² too high on average, most of all on nitrides, SiC and diamond, and their differences were worse than predicting none (1.04 against 0.54 J/m²). The dipole is unchecked. Where two metals' barriers were calculated to differ by 0.65 eV or more, the measured difference was typically a third of that, so a ranking of metals is the calculation's, and may not hold in real contacts. The 25 electron barriers that were calculated at 0.6 eV or less, with 1.5 eV or more for holes, were 0.5 eV too low on average. About a fifth of the library was added after this comparison: most of its magnets, ordered alloys and semimetals, every crystal of over 24 atoms, and those with Pr, Nd or a noble gas. Eleven electron barriers with those metals, seven of them Cr's, were then 0.77 eV off, or 0.43 without Cr on BN, which was 2.2 eV too low. Three more were stopped unfinished.", "properties": {"electron barrier": {"bar": "missed, with an error in a change of substrate of 0.63 eV, against a bar of 0.40 and 1.31 for predicting no change", "least_change_taken_as_resolved": "0.65 eV"}, "hole barrier": {"bar": "missed, with an error in a change of substrate of 0.80 eV, against a bar of 0.40 and 1.71 for predicting no change", "least_change_taken_as_resolved": "0.8 eV"}}, "failed": {"a barrier's change between two metals on one substrate": "an error of 0.44 eV, against a bar of 0.40 and 0.38 for predicting no change", "work of separation": "an error in a change of 1.04 J/m², against a bar of 0.45 and 0.54 for predicting no change"}}, "known_limit": "Against measurements of liquid metals on crystals with a gap, this method's works of separation did worse than predicting no change. They are those of ideal, clean faces, and can be many times the measured ones, above all on diamond, SiC and nitrides. Our DFT code often warns that a k-mesh, which is shifted off Γ, lacks the crystal's symmetry. For 107 bulk crystals with that warning, the HSE06 gaps were within 0.1 eV of VASP's. Its effect on the slabs is untested.", "warnings": ["Nothing tests how far the two crystals would react in time, or whether this interface could be grown. Other faces, endings or oxygen contents can give very different values."], "substrate": {"formula": "GaP", "space_group": "F-43m", "lattice_lengths_A": [5.434, 5.434, 5.434], "face": "(110)", "cells_in_the_ending": 1, "outer_planes_before_relaxing": "GaP, GaP at 1.9 Å", "on_the_relaxed_bare_face": "each element's outermost atom lies at a depth of 0.0 Å for P and 0.6 Å for Ga", "hse06_gap_eV": 2.21, "r2scan_rvv10_gap_without_spin_orbit_coupling_eV": 1.79, "spin_orbit_coupling_included": true, "bare_ionisation_energy_eV": 5.75, "bare_electron_affinity_eV": 3.53}, "film": {"formula": "Ta2C", "space_group": "P-3m1", "lattice_lengths_A": [3.103, 3.103, 4.935], "face": "(01-11)", "cells_in_the_ending": 1, "outer_planes_before_relaxing": "TaC, Ta at 0.4 Å, TaC at 2.5 Å, Ta at 2.7 Å", "on_the_relaxed_bare_face": "each element's outermost atom lies at a depth of 0.0 Å for C and 0.0 Å for Ta", "note": "The lattice lengths are the unstrained crystal's, and the bare levels the strained film's.", "bare_work_function_eV": 4.5}, "fit": "5 cells of Ta₂C(01-11) on 4 of GaP(110), with [5-4-13] along [1-1-1], in 83.5 Å² and 155 atoms; the film is strained by −0.9% and −3.3% in the plane and +1.9% along its normal", "values": {"electron_barrier_eV": 0.71, "hole_barrier_eV": 1.51, "work_of_separation_J_per_m2": 2.09, "shortest_distance_across_A": 2.18, "interface_dipole_eV": 0.26}, "standard_errors": {}, "definitions": {"electron_barrier_eV": "The substrate's conduction edge less the Fermi level.", "hole_barrier_eV": "The Fermi level less the substrate's valence edge.", "work_of_separation_J_per_m2": "The energy to part the interface into two relaxed slabs, with the film still strained.", "shortest_distance_across_A": "The shortest distance between an atom of the substrate and one of the film.", "interface_dipole_eV": "How far joining raises the film's levels against the substrate's, from where a common vacuum level puts them."}, "search": ["the learned potential PET-MAD, with D3's dispersion, relaxed 32 placings, and has a work of separation of 2.30 J/m² for this one", "GaP ends, before relaxing and in one cell of its face, in GaP, GaP at 1.9 Å", "Ta₂C ends, before relaxing and in one cell of its face, in TaC, Ta at 0.4 Å, TaC at 2.5 Å, Ta at 2.7 Å"], "other_endings": [], "bonding": "shortest distance across 2.18 Å (C–Ga, the film's atom first); contacts within 1.17 times their covalent radii and 0.7 Å of both atoms' shortest: C–Ga 3.6 per nm² at 2.18–2.29 Å, Ta–P 14.4 per nm² at 2.51–2.90 Å, Ta–Ga 7.2 per nm² at 2.64–2.93 Å", "structure": {"cell_A": [[7.685, 5.434, 0.0], [-7.685, 5.434, 0.0], [0.0, 0.0, 43.2]], "symbols": "Ga P Ga P Ga P Ga P Ga P Ga P Ga P Ga P Ga P Ga P Ga P Ga P Ga P Ga P Ga P Ga P Ga P Ga P Ga P Ga P Ga P Ga P Ga P Ga P Ga P Ga P Ga P Ga P Ga P Ga P Ga P Ga P Ga P Ga P Ga P Ga P Ga P Ga P Ga P Ga P Ta C Ta Ta C Ta Ta C Ta Ta C Ta Ta C Ta Ta C Ta Ta C Ta Ta C Ta Ta C Ta Ta C Ta Ta C Ta Ta C Ta Ta C Ta Ta C Ta Ta C Ta Ta C Ta Ta C Ta Ta C Ta Ta C Ta Ta C Ta Ta C Ta Ta C Ta Ta C Ta Ta C Ta Ta C Ta", "substrate_atoms": 80, "positions_from_the_learned_potential_A": [[-1.93, 7.77, 7.55], [-3.85, 6.64, 6.95], [-3.84, 5.44, 9.0], [5.76, 4.08, 9.09], [-1.92, 8.14, 11.02], [-3.84, 6.77, 10.98], [-3.84, 5.43, 12.92], [-1.92, 9.51, 12.92], [-1.92, 8.15, 14.84], [-3.84, 6.79, 14.84], [-3.84, 5.43, 16.76], [-1.92, 9.51, 16.76], [-1.92, 8.15, 18.68], [-3.84, 6.79, 18.68], [-3.84, 5.33, 20.47], [5.78, 4.12, 20.58], [-1.91, 8.1, 22.39], [-3.84, 6.81, 22.24], [-3.84, 5.73, 24.21], [-2.1, 9.13, 24.49], [1.92, 2.34, 7.55], [-0.01, 1.2, 6.95], [-0.0, 0.0, 9.0], [1.92, 4.08, 9.09], [1.92, 2.7, 11.02], [-0.0, 1.34, 10.98], [0.0, 0.0, 12.92], [1.92, 4.08, 12.92], [1.92, 2.72, 14.84], [-0.0, 1.36, 14.84], [0.0, 0.0, 16.76], [1.92, 4.08, 16.76], [1.92, 2.72, 18.68], [-0.0, 1.36, 18.68], [0.0, 0.03, 20.59], [1.91, 4.12, 20.59], [1.92, 2.66, 22.39], [-0.05, 1.35, 22.57], [7.47, 5.37, 24.45], [2.09, 3.7, 24.49], [1.92, 7.77, 7.55], [-0.01, 6.64, 6.95], [-0.0, 5.44, 9.0], [-5.77, 4.08, 9.09], [1.92, 8.14, 11.02], [-0.0, 6.77, 10.98], [0.0, 5.43, 12.92], [1.92, 9.51, 12.92], [1.92, 8.15, 14.84], [-0.0, 6.79, 14.84], [0.0, 5.43, 16.76], [1.92, 9.51, 16.76], [1.92, 8.15, 18.68], [-0.0, 6.79, 18.68], [-0.0, 5.46, 20.59], [1.9, 9.49, 20.64], [1.93, 8.2, 22.61], [0.05, 6.79, 22.57], [0.22, 5.38, 24.45], [-5.66, 4.15, 24.58], [-1.93, 2.34, 7.55], [3.84, 6.64, 6.95], [3.84, 5.44, 9.0], [-1.92, 4.08, 9.09], [-1.92, 2.7, 11.02], [3.84, 6.77, 10.98], [3.84, 5.43, 12.92], [-1.92, 4.08, 12.92], [-1.92, 2.72, 14.84], [3.84, 6.79, 14.84], [3.84, 5.43, 16.76], [-1.92, 4.08, 16.76], [-1.92, 2.72, 18.68], [3.84, 6.79, 18.68], [3.84, 5.46, 20.61], [-1.9, 4.05, 20.64], [-1.92, 2.77, 22.61], [3.84, 6.81, 22.6], [3.84, 5.43, 24.5], [-2.01, 4.15, 24.58], [-2.3, 5.52, 36.24], [5.39, 6.95, 36.25], [-3.84, 2.98, 35.9], [5.39, 6.72, 33.96], [-3.83, 2.79, 33.79], [-2.3, 4.3, 33.56], [3.85, 7.92, 31.61], [-2.3, 4.0, 31.37], [-3.83, 5.52, 31.14], [-2.31, 3.72, 29.2], [-3.83, 5.23, 28.93], [3.85, 6.72, 28.75], [-3.83, 4.97, 26.72], [-5.38, 6.5, 26.59], [-2.28, 2.47, 26.41], [0.78, 5.52, 36.24], [0.78, 1.51, 36.25], [-0.76, 2.98, 35.9], [0.78, 1.29, 33.96], [-0.76, 2.79, 33.79], [0.78, 4.3, 33.56], [-0.76, 2.49, 31.61], [0.78, 4.0, 31.37], [-0.76, 5.52, 31.14], [0.77, 3.72, 29.19], [-0.77, 5.23, 28.99], [-0.75, 1.29, 28.76], [-0.81, 4.99, 26.87], [-2.29, 6.51, 26.59], [0.81, 2.5, 26.37], [-5.37, 5.52, 36.24], [2.31, 6.95, 36.25], [0.77, 8.42, 35.9], [2.31, 6.72, 33.96], [0.78, 8.23, 33.79], [-5.37, 4.3, 33.56], [0.78, 7.92, 31.61], [-5.37, 4.0, 31.37], [-6.91, 5.52, 31.14], [2.32, 9.16, 29.2], [-6.9, 5.23, 28.99], [0.77, 6.73, 28.76], [-6.86, 4.99, 26.87], [-0.73, 1.05, 26.43], [2.3, 7.91, 26.41], [3.85, 5.52, 36.24], [-3.84, 6.95, 36.25], [2.31, 2.98, 35.9], [-3.83, 6.72, 33.96], [2.31, 2.79, 33.79], [3.85, 4.3, 33.56], [2.31, 2.49, 31.61], [3.85, 4.0, 31.37], [2.31, 5.52, 31.14], [3.85, 3.72, 29.19], [2.31, 5.23, 28.97], [-5.36, 6.74, 28.77], [2.28, 5.0, 26.83], [0.75, 6.48, 26.44], [-3.84, 7.89, 26.24], [6.92, 5.52, 36.24], [-0.76, 6.95, 36.25], [-2.3, 8.42, 35.9], [-0.76, 6.72, 33.96], [-2.3, 8.23, 33.79], [-0.76, 9.73, 33.56], [-2.3, 7.92, 31.61], [-0.76, 9.44, 31.37], [5.39, 5.52, 31.14], [-0.76, 9.16, 29.19], [5.39, 5.23, 28.97], [-2.31, 6.74, 28.77], [5.42, 5.0, 26.83], [3.85, 6.47, 26.42], [-0.79, 7.93, 26.37]], "relaxed_positions_A": [[-1.93, 7.77, 7.55], [-3.85, 6.64, 6.95], [-3.84, 5.44, 9.0], [5.76, 4.08, 9.09], [-1.92, 8.14, 11.02], [-3.84, 6.77, 10.98], [-3.84, 5.43, 12.92], [-1.92, 9.51, 12.92], [-1.92, 8.15, 14.84], [-3.84, 6.79, 14.84], [-3.84, 5.43, 16.76], [-1.92, 9.51, 16.76], [-1.92, 8.15, 18.68], [-3.84, 6.79, 18.68], [-3.84, 5.33, 20.49], [5.78, 4.11, 20.57], [-1.91, 8.11, 22.4], [-3.84, 6.83, 22.23], [-3.84, 5.81, 24.22], [-2.01, 9.1, 24.51], [1.92, 2.34, 7.55], [-0.01, 1.2, 6.95], [-0.0, 0.0, 9.0], [1.92, 4.08, 9.09], [1.92, 2.7, 11.02], [-0.0, 1.34, 10.98], [0.0, 0.0, 12.92], [1.92, 4.08, 12.92], [1.92, 2.72, 14.84], [0.0, 1.36, 14.84], [0.0, 0.0, 16.76], [1.92, 4.08, 16.76], [1.92, 2.72, 18.68], [0.0, 1.36, 18.68], [0.01, 0.02, 20.61], [1.91, 4.11, 20.57], [1.91, 2.67, 22.4], [-0.05, 1.34, 22.58], [7.46, 5.38, 24.48], [2.01, 3.67, 24.51], [1.92, 7.77, 7.55], [-0.01, 6.64, 6.95], [-0.0, 5.44, 9.0], [-5.77, 4.08, 9.09], [1.92, 8.14, 11.02], [-0.0, 6.77, 10.98], [0.0, 5.43, 12.92], [1.92, 9.51, 12.92], [1.92, 8.15, 14.84], [0.0, 6.79, 14.84], [0.0, 5.43, 16.76], [1.92, 9.51, 16.76], [1.92, 8.15, 18.68], [0.0, 6.79, 18.68], [-0.01, 5.45, 20.61], [1.91, 9.47, 20.64], [1.92, 8.21, 22.67], [0.05, 6.77, 22.58], [0.23, 5.38, 24.48], [-5.66, 4.2, 24.63], [-1.93, 2.34, 7.55], [3.84, 6.64, 6.95], [3.84, 5.44, 9.0], [-1.92, 4.08, 9.09], [-1.92, 2.7, 11.02], [3.84, 6.77, 10.98], [3.84, 5.43, 12.92], [-1.92, 4.08, 12.92], [-1.92, 2.72, 14.84], [3.84, 6.79, 14.84], [3.84, 5.43, 16.76], [-1.92, 4.08, 16.76], [-1.92, 2.72, 18.68], [3.84, 6.79, 18.68], [3.84, 5.47, 20.65], [-1.91, 4.04, 20.64], [-1.92, 2.77, 22.67], [3.84, 6.79, 22.66], [3.85, 5.38, 24.57], [-2.02, 4.2, 24.63], [-2.3, 5.52, 36.24], [5.39, 6.94, 36.24], [-3.84, 2.98, 35.89], [5.39, 6.72, 33.95], [-3.84, 2.79, 33.78], [-2.3, 4.29, 33.55], [3.85, 7.92, 31.6], [-2.3, 4.0, 31.36], [-3.84, 5.52, 31.13], [-2.31, 3.7, 29.19], [-3.84, 5.22, 28.95], [3.85, 6.71, 28.74], [-3.84, 5.0, 26.74], [-5.38, 6.51, 26.63], [-2.27, 2.48, 26.44], [0.77, 5.52, 36.24], [0.77, 1.51, 36.24], [-0.76, 2.98, 35.89], [0.78, 1.28, 33.95], [-0.76, 2.79, 33.78], [0.77, 4.29, 33.55], [-0.76, 2.49, 31.6], [0.78, 4.0, 31.36], [-0.76, 5.52, 31.13], [0.77, 3.71, 29.2], [-0.77, 5.23, 29.0], [-0.75, 1.28, 28.76], [-0.83, 5.0, 26.88], [-2.29, 6.51, 26.63], [0.79, 2.5, 26.42], [-5.37, 5.52, 36.24], [2.31, 6.94, 36.24], [0.77, 8.42, 35.89], [2.31, 6.72, 33.95], [0.78, 8.23, 33.78], [-5.37, 4.29, 33.55], [0.77, 7.92, 31.6], [-5.37, 4.0, 31.36], [-6.91, 5.52, 31.13], [2.32, 9.14, 29.19], [-6.9, 5.23, 29.0], [0.76, 6.72, 28.76], [-6.85, 5.0, 26.88], [-0.73, 1.03, 26.43], [2.28, 7.91, 26.44], [3.85, 5.52, 36.24], [-3.84, 6.94, 36.24], [2.31, 2.98, 35.89], [-3.84, 6.72, 33.95], [2.31, 2.79, 33.78], [3.85, 4.29, 33.55], [2.31, 2.49, 31.6], [3.85, 4.0, 31.36], [2.31, 5.52, 31.13], [3.85, 3.72, 29.19], [2.31, 5.22, 28.98], [-5.36, 6.75, 28.78], [2.28, 4.99, 26.84], [0.75, 6.47, 26.43], [-3.84, 7.91, 26.26], [6.92, 5.52, 36.24], [-0.76, 6.94, 36.24], [-2.3, 8.42, 35.89], [-0.76, 6.72, 33.95], [-2.3, 8.23, 33.78], [-0.76, 9.73, 33.55], [-2.3, 7.92, 31.6], [-0.76, 9.44, 31.36], [5.39, 5.52, 31.13], [-0.76, 9.15, 29.2], [5.39, 5.22, 28.98], [-2.32, 6.75, 28.78], [5.42, 4.99, 26.84], [3.85, 6.48, 26.45], [-0.78, 7.93, 26.42]], "largest_force_eV_per_A": 0.061}, "run_times": ["structure search with the learned potential PET-MAD and D3 (155 atoms): 198 s on 16 vCPUs (AMD EPYC).", "r²SCAN+rVV10 potentials and edges of a bulk crystal in our DFT code (2 atoms): 3 s on 16 vCPUs (AMD EPYC).", "HSE06 band edges of a bulk crystal in our DFT code (2 atoms): 8 s on 16 vCPUs (Intel Xeon).", "r²SCAN+rVV10 relaxation of a slab in our DFT code, 3 runs (75 to 155 atoms): 24 to 402 s each on 16 vCPUs (AMD EPYC, Intel Xeon).", "r²SCAN+rVV10 single point of a slab in our DFT code, 3 runs (75 to 155 atoms): 59 to 384 s each on 16 vCPUs (AMD EPYC, Intel Xeon)."]}